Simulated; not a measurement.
{"series": "The size of Mn on a site of Zn in crystals with a gap, at the charge 0", "what_changes": "the host", "about": "These values are gathered from the members' own records, and the series may have further members that aren't given here. A pair of members is compared in the methods that have both. The methods disagree on it if two put it in opposite orders, each by more than any stated margin, and it's otherwise too close to tell if one is within that margin. Signs are counted likewise. A percentage is null where the mean size is within the margin. Agreement between methods doesn't show that they're right.", "quantities": [{"quantity": "the relaxation volume, in Å³", "methods_and_checks": ["Plane-wave PAW DFT, from supercells' stresses, with each method on its own lattice. Against measurements, and as a share of their mean size, HSE06 missed the volumes of 12 dopants in Si, Ge, GaAs and diamond by 20% on average, the pressure shifts of 16 levels in Si, Ge, GaAs and InP by 19%, and the traceless dipoles of 6 defects in Si and diamond by 26%, with every clear sign right. Most of those levels' shifts are largely the band's own. No other host was checked, and so no oxide or nitride."], "members": [{"member": "wurtzite ZnO", "HSE06": 2.8, "DD-r²SCAN": 3.1, "r²SCAN": 2.7}, {"member": "zinc-blende ZnS", "HSE06": 4.7, "DD-r²SCAN": 5.2, "r²SCAN": 4.2}, {"member": "zinc-blende ZnSe", "HSE06": 5.5, "DD-r²SCAN": 5.8, "r²SCAN": 4.9}, {"member": "zinc-blende ZnTe", "HSE06": 6.9, "DD-r²SCAN": 7.1, "r²SCAN": 6.0}], "agreement": {"margin": 0.7, "all methods": {"on_each_member's_sign": {"agree": 4, "disagree": 0}, "on_each_pair's_order": {"agree": 5, "disagree": 0, "too_close_to_tell": 1}}, "DD-r²SCAN against HSE06": {"on_each_member's_sign": {"agree": 4, "disagree": 0}, "on_each_pair's_order": {"agree": 5, "disagree": 0, "too_close_to_tell": 1}, "mean_difference": 0.325, "mean_absolute_difference_as_percent_of_the_mean_size": 6.5, "mean_absolute_difference_in_changes_between_members_as_percent_of_their_mean_size": 6.9}, "r²SCAN against HSE06": {"on_each_member's_sign": {"agree": 4, "disagree": 0}, "on_each_pair's_order": {"agree": 5, "disagree": 0, "too_close_to_tell": 1}, "mean_difference": -0.525, "mean_absolute_difference_as_percent_of_the_mean_size": 10.6, "mean_absolute_difference_in_changes_between_members_as_percent_of_their_mean_size": 19.1}}}]}